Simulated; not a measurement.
{"formula": "NaAc(SO4)2", "space_group": "P-1", "property": "orbital make-up of the electronic states", "method": {"name": "r²SCAN, with Löwdin's projections of the states", "program": "our DFT code", "known_error": "In our tests on 61 crystals, our DFT code and VASP agreed within 0.05 eV on a centre and 1 point on a share nine times in ten, but another choice of orbitals often changes a share by 10 to 60% of itself, and typically moves a centre by 0.1 eV, or by 0.3 for an early metal's d and 0.7 for a metal's p."}, "notes": ["Our DFT code projects the states on free atoms' orbitals, made orthogonal by Löwdin's method, and our own script averages over energy, so counts and shares are approximate.", "A shell's centre is the mean energy of the middle 80% of its filled states, over all its element's atoms, and its marks are the means around their 10% and 90% points. Its count includes its share of the bonds, so a formally empty shell has one too.", "What a shell has below the lowest energy that is counted, as in the 2s bands of N, O and F, is left out, so its count can be short.", "Energies are from the valence-band top, and states are counted down to −12 eV. A shell may have gaps between its marks, so its centre is a mean and needn't be a level. Weight in a distant band can pull a mark far out, and the centre too.", "The shares of the highest filled and the lowest empty state are means over any states that are degenerate with them. Those within 0.3 eV can differ, since a flatter band nearby can outweigh that state.", "The d shell of Ac is wide enough to take in part of the neighbours' states, so its weight in the filled states can be too high.", "The f shell of Ac is empty in the free atom, so its count is mixed in from other states, and its weight in the filled states depends much on the projection.", "The values leave out spin–orbit coupling.", "The remaining notes are on the crystal's structure and ground state.", "The gap in r²SCAN is typically 20 to 30% too narrow, by our tests."], "caution": "Some of these results are doubtful; see the notes after them.", "structure": {"cell": {"a": 6.597, "b": 6.895, "c": 7.193, "alpha": 87.9, "beta": 88.19, "gamma": 77.23}, "sites": [["Na", "2i", 0.0793, 0.2016, 0.1532], ["Ac", "2i", 0.3776, 0.2747, 0.6785], ["S", "2i", 0.1227, 0.7007, 0.3378], ["S", "2i", 0.3928, 0.8037, 0.8252], ["O", "2i", 0.0179, 0.6238, 0.1863], ["O", "2i", 0.0337, 0.2427, 0.5106], ["O", "2i", 0.2151, 0.8682, 0.2735], ["O", "2i", 0.232, 0.9797, 0.878], ["O", "2i", 0.3022, 0.5431, 0.4042], ["O", "2i", 0.2933, 0.6368, 0.796], ["O", "2i", 0.4434, 0.2521, 0.0358], ["O", "2i", 0.4919, 0.8654, 0.6485]], "relaxed_in": "r²SCAN", "starting_structure": "a guess, made by putting other elements into another crystal's structure, and relaxing or resizing it with learned potentials"}, "values": {"filled_shells": {"Ac 6d": {"electrons_per_atom": 1.0, "centre_eV": -3.92, "lower_mark_eV": -7.5, "upper_mark_eV": -0.8}, "Ac 5f": {"electrons_per_atom": 0.4, "centre_eV": -3.13, "lower_mark_eV": -6.7, "upper_mark_eV": -0.5}, "S 3p": {"electrons_per_atom": 1.2, "centre_eV": -5.98, "lower_mark_eV": -6.4, "upper_mark_eV": -4.5}, "O 2p": {"electrons_per_atom": 4.8, "centre_eV": -2.65, "lower_mark_eV": -6.4, "upper_mark_eV": -0.4}}, "shares_within_0.3_eV_of_the_valence_band_top_percent": {"O 2p": 98, "the rest": 1}, "shares_within_0.3_eV_of_the_conduction_band_bottom_percent": {"O 2p": 5, "Ac 6d": 1, "the rest": 94}, "shares_of_the_highest_filled_state_percent": {"O 2p": 99, "the rest": 1}, "shares_of_the_lowest_empty_state_percent": {"O 2p": 3, "Ac 6d": 1, "the rest": 96}}, "ground_state": {"method": "r²SCAN", "program": "our DFT code", "energy_above_hull_meV_per_atom": 0, "magnetic_order": "none"}, "notes_on_the_results": {"notes": ["The rest of the states lies in shells that aren't named, such as most elements' outer s, or in no orbital, as between the atoms. At the conduction-band bottom it is so large that the named shells are a poor description. Most metals' empty p shells aren't projected on, so their neighbours' counts and shares take in part of that weight.", "The remaining notes are on the crystal's structure and ground state.", "Learned potentials relaxed some other structures of this formula and put them higher, and DFT didn't calculate them, so one may still be lower."]}, "run_times": {"this_property": ["Our DFT code, r²SCAN single point with density of states (24 atoms, 4×4×4 k-mesh, 648-point k-mesh for the density of states): 2.2 min on 16 vCPUs (Intel Xeon)."]}}